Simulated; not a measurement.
{"film": "amorphous In–Ga oxide (In:Ga = 1:1)", "defect": "two H in an oxygen vacancy", "series": "Pairs of H in oxygen vacancies in amorphous In–Ga oxide (In:Ga = 1:1), from site to site", "method": "Plane-wave PAW DFT in our DFT code, at the one k-point (¼, ¼, ¼) and at the film's own fixed lattice. r²SCAN found the structures, with the middle of a smooth cutoff at 330 eV in the searches and then at 540 eV. HSE06, DD-PBE0 and HISS are single points at those structures, at 510 eV. DD-PBE0 has 1/ε∞ = 0.275 of exact exchange, by the film's calculated ε∞, and HISS is a double range-separated hybrid. An even number of electrons was relaxed without spin, and then tested for a lower magnetic state in r²SCAN, but in the hybrids only at saddles with a narrow gap. \"HSE06, relaxed\" is no single point, but has each structure converged again in HSE06. At each charge DFT relaxed starting structures about the site, and for a full shell that stayed there a learned potential proposed more. The lowest form at the site was taken, which needn't be the lowest in the cell. Where hops were searched, it then settled, step by step, into any lower minimum that it reaches with its electrons kept, either over less than 0.2 eV or, if that minimum is no hop away, by a way no higher than its lowest hop. Values are for the settled form unless they say otherwise. At charge 0 only forms with both H on metals were searched, and others may lie lower. At +2, which was searched less widely, the pair is H₂, or one H on metal with a hydroxyl near it. A hop moves an O or H by over 1.5 Å to another site, or changes what an H is bonded to. It keeps any trapped electrons at every minimum and saddle on its way, and in r²SCAN has a barrier back of at least 0.15 eV. Its barrier is r²SCAN's highest saddle over the start, with no zero-point energy or correction for images. Where it has several, those within 0.1 eV of that one were tested too, and some lower ones, as where its prefactor is large. Its rate adds the waiting time over any of them that lengthens the wait by a quarter or more in some method. An untested one may still be the slowest. A rate is along that one way, and counts no time in any minimum but the start. A hop's end may fall further. A single hop may be undone, so these aren't the activation energies of diffusion. Climbing-image nudged elastic bands (NEBs) ran towards the likeliest neighbouring minima. A saddle was sought at each hump, and any that converged was relaxed down both sides, until saddles, or NEBs with no hump, joined the two ends, or a few rounds had run. The lowest hops found are given, with each sort of end in turn. Rates are from harmonic transition-state theory with quantum modes and no thermal expansion, times Skodje and Truhlar's tunnelling factor for a parabolic barrier. A prefactor is one saddle's rate divided by exp(−barrier/kT), so it includes the zero-point energy, which the barrier leaves out. Every method's rate has r²SCAN's prefactor, in which any other mode within 15 cm⁻¹ of zero counts as 15. The modes are the whole cell's, at the lower cutoff. Structures and charges are r²SCAN's. In, Ga and Zn count as bonded to O within 2.65, 2.35 and 2.5 Å, and to H within 2.45, 2.2 and 2.25. A bond to O is broken or made if it passes that by 0.15 Å on both sides. Coordinates are in Å from the O, the vacant site, the H or the middle of two H.", "film's_making": "The film is modelled by 8 cubic, periodic and stoichiometric cells of 180 atoms, with no surface and no hydrogen of their own. A learned potential cooled each from a melt, at 10 K/ps from 1,900 to 700 K, at no pressure. r²SCAN relaxed the cells to zero pressure, though a cube keeps a shear stress of about 1 GPa, and aged them: it put a vacancy (neutral, and +2) or a proton at each O, or a hydride beside each metal atom, relaxed, undid that and relaxed again, and kept any form that was over 0.04 eV lower with no O–O or metal–metal bond. A wider search can still find lower ones. A sputtered or ALD film isn't made so, and its structure may differ.", "known_errors": "At 34 sites r²SCAN's search was repeated with twice the effort and another seed. Of their 50 lowest barriers, 37 stayed within 0.05 eV. The rest moved by a median of 24%, and three several-fold, mostly as the defect began in another form. At the full cutoff and with opposite finite differences, 12 hops' r²SCAN prefactors moved by 0.08 of a decade (root mean square; 20%), but the harmonic approximation itself wasn't tested. Converged again in cells eight times as large, in r²SCAN at the lower cutoff, 61 barriers moved by 0.10 eV (root mean square; 12% of their mean), and most where the defect rearranges the film widely. Nine more had saddles whose filled level lay over r²SCAN's conduction edge or within 0.3 eV of it, and at least four of those ionised. Even with their electrons kept at the defect, the nine fell by 25% on average (17% in HSE06 at those structures), and two by over 75%. At the same structures, 31 r²SCAN barriers differed in VASP by 0.05 eV (root mean square; 6%). Against the RPA at the same structures, 36 barriers of defects with H were on average 12% lower in r²SCAN, and 7 to 8% in HSE06 and DD-PBE0, while HISS's scattered by 12%. For 24 of bare vacancies, the root mean square difference was 5% in HSE06 and DD-PBE0, 10% in r²SCAN and 14% in HISS.", "lab_check": "We found no measured barrier or rate that is known to be this defect's, so these values are unchecked. Models of films' anneals and transistors' drift that were built on like calculations have missed their tests against measurements.", "cell": {"atoms": "In36 Ga36 O108", "side_Å": 13.21, "film's_density_g/cm³": 6.02}, "site": "cell 2, site 133 (InGa2), an O that was chosen at random, apart from its cell's others", "charges": [{"charge": "0", "start": {"vacant_O_site_in_the_perfect_film": {"its_metals_(and_how_many_O_each_has)": "Ga at 1.88 Å (4 O), Ga at 1.90 Å (5 O), In at 2.18 Å (6 O)", "Bader_charge_e": -1.31, "electron's_potential_energy_over_the_mean_at_O_eV": -0.36}, "hydrogen_is": "two H on metals", "hydrogen": [{"nearest_O_Å": 2.514, "its_metals": "In at 1.95 Å (6 O), In at 2.13 Å (5 O)", "other_H_Å": 2.35, "Bader_charge_e": -0.49}, {"nearest_O_Å": 2.452, "its_metals": "Ga at 1.63 Å (3 O), Ga at 1.91 Å (4 O)", "other_H_Å": 2.35, "Bader_charge_e": -0.47}]}, "search": "61 relaxations at neighbouring places, 22 NEBs and 32 saddles", "ionising": "It can give electrons to the conduction band, as it becomes one H on metal and a hydroxyl. In r²SCAN the lowest such way found has its top 2.13 eV over the start. That is only an upper bound, and has no rate, since the band lies well over its true edge at this k-point.", "hops": [{"hop": "H moves among the metals", "saddles_on_the_way": 2, "H_moves_Å": [3.5, 1.19], "film's_change": {"furthest_move": "O by 0.73 Å", "move_over_0.5_Å": "4 O", "bonds_broken": "2 In–O and 3 Ga–O", "bonds_made": "1 In–O"}, "saddle": {"its_unstable_mode_moves_most": "H", "hydrogen": [{"nearest_O_Å": 2.273, "its_metals": "Ga at 1.62 Å (4 O), In at 2.23 Å (5 O)", "other_H_Å": 3.258, "Bader_charge_e": -0.44}, {"nearest_O_Å": 2.464, "its_metals": "Ga at 1.61 Å (3 O), In at 2.18 Å (5 O)", "other_H_Å": 3.258, "Bader_charge_e": -0.45}], "atoms_within_3.5_Å_of_the_moving_H_xyz": "H 0.00 0.00 0.00; Ga 1.07 0.91 -0.81; In 0.52 -0.97 1.93; O -1.43 -0.15 1.76; O 2.14 0.21 0.85; O -0.12 0.33 -2.32; Ga -0.83 -1.40 -2.36; In -2.84 -0.73 0.22; O -2.51 1.23 -0.94; O 0.94 2.81 -0.98; O 2.63 0.45 -1.79; H -1.86 -2.67 0.06; O 0.55 -2.59 -1.98; O 1.60 -2.62 1.26; Ga -1.68 1.35 -2.59; O -2.54 -1.25 -1.83", "imaginary_wavenumber_cm⁻¹": 144}, "end": {"hydrogen_is": "two H on metals", "hydrogen": [{"nearest_O_Å": 2.404, "its_metals": "Ga at 1.64 Å (4 O)", "other_H_Å": 4.926, "Bader_charge_e": -0.45}, {"nearest_O_Å": 2.439, "its_metals": "Ga at 1.60 Å (3 O), In at 2.25 Å (5 O)", "other_H_Å": 4.926, "Bader_charge_e": -0.45}]}, "end_over_the_start_eV": {"r²SCAN": 0.56, "HSE06": 0.32, "DD-PBE0": 0.25, "HISS": -0.1, "HSE06, relaxed": 0.35}, "barrier_eV": {"r²SCAN": 1.11, "HSE06": 0.91, "DD-PBE0": 0.85, "HISS": 0.57, "HSE06, relaxed": 0.93}, "barrier's_range_across_methods": {"eV": 0.53, "percent_of_their_mean": 61}, "zero-point_change_eV": 0.09, "rates": {"100 °C": {"prefactor_THz": 1.1, "log10_of_the_rate_per_second": {"r²SCAN": -2.9, "HSE06": -0.2, "DD-PBE0": 0.5, "HISS": 4.3, "HSE06, relaxed": -0.5}, "range_in_decades": 7.2, "H's_rate_over_D's": 0.9}, "250 °C": {"prefactor_THz": 2.1, "log10_of_the_rate_per_second": {"r²SCAN": 1.7, "HSE06": 3.6, "DD-PBE0": 4.1, "HISS": 6.8, "HSE06, relaxed": 3.4}, "range_in_decades": 5.1, "H's_rate_over_D's": 1.0}, "400 °C": {"prefactor_THz": 2.9, "log10_of_the_rate_per_second": {"r²SCAN": 4.2, "HSE06": 5.7, "DD-PBE0": 6.1, "HISS": 8.2, "HSE06, relaxed": 5.5}, "range_in_decades": 4.0, "H's_rate_over_D's": 1.0}}}, {"hop": "from two H on metals to one H on metal and a hydroxyl", "saddles_on_the_way": 2, "H_moves_Å": [0.21, 1.83], "film's_change": {"furthest_move": "O by 0.66 Å", "move_over_0.5_Å": "2 O", "bonds_broken": "1 In–O and 2 Ga–O", "bonds_made": "1 In–O"}, "saddle": {"its_unstable_mode_moves_most": "H", "hydrogen": [{"nearest_O_Å": 2.542, "its_metals": "In at 1.94 Å (6 O), In at 2.24 Å (5 O)", "other_H_Å": 3.346, "Bader_charge_e": -0.5}, {"nearest_O_Å": 1.332, "next_O_Å": 2.49, "between_those_O_Å": 3.19, "nearest_O's_metals": "Ga at 1.88 Å (5 O), In at 2.23 Å (5 O), In at 2.33 Å (6 O)", "its_metals": "Ga at 1.84 Å (3 O)", "other_H_Å": 3.346, "Bader_charge_e": 0.11}], "atoms_within_3.5_Å_of_the_moving_H_xyz": "H 0.00 0.00 0.00; O -1.10 -0.02 -0.76; Ga 1.01 -0.70 1.37; Ga -1.22 1.85 -0.80; O 0.84 -2.32 0.29; O -1.62 1.64 1.29; Ga 1.99 1.80 -0.28; O 0.34 2.70 -0.16; In -2.60 -0.32 1.00; In -1.15 -1.25 -2.62; Ga -0.83 -3.06 0.02; O -1.79 -2.26 1.35; O 1.91 1.40 -2.13; O 0.33 -0.98 3.09; H 1.86 1.84 2.09; O 0.96 -1.02 -3.04; O 2.85 -1.18 1.39", "imaginary_wavenumber_cm⁻¹": 1311}, "end": {"hydrogen_is": "one H on metal and a hydroxyl", "hydrogen": [{"nearest_O_Å": 2.453, "its_metals": "In at 1.93 Å (5 O), In at 2.03 Å (5 O)", "other_H_Å": 4.241, "Bader_charge_e": -0.47}, {"nearest_O_Å": 0.979, "next_O_Å": 2.25, "between_those_O_Å": 3.06, "nearest_O's_metals": "Ga at 1.93 Å (5 O), In at 2.24 Å (5 O), In at 2.56 Å (6 O)", "other_H_Å": 4.241, "Bader_charge_e": 0.56}], "trapped_electrons": {"of_the_highest_filled_level": "Ga with 3 O has 19% (and gains 0.68 e), Ga with 4 O has 16% (and gains 0.55 e)", "closest_of_those_metals": "Ga–Ga at 2.69 Å, against 3.31 in the perfect film"}}, "end_over_the_start_eV": {"r²SCAN": 0.76, "HSE06": 0.6, "DD-PBE0": 0.59, "HISS": 0.57, "HSE06, relaxed": 0.59}, "barrier_eV": {"r²SCAN": 1.39, "HSE06": 1.37, "DD-PBE0": 1.39, "HISS": 1.46, "HSE06, relaxed": 1.38}, "barrier's_range_across_methods": {"eV": 0.09, "percent_of_their_mean": 6}, "zero-point_change_eV": -0.05, "rates": {"100 °C": {"prefactor_THz": 340.0, "log10_of_the_rate_per_second": {"r²SCAN": -4.2, "HSE06": -4.0, "DD-PBE0": -4.2, "HISS": -5.1, "HSE06, relaxed": -4.2}, "range_in_decades": 1.2, "H's_rate_over_D's": 4.7}, "250 °C": {"prefactor_THz": 110.0, "log10_of_the_rate_per_second": {"r²SCAN": 0.7, "HSE06": 0.8, "DD-PBE0": 0.7, "HISS": 0.0, "HSE06, relaxed": 0.7}, "range_in_decades": 0.8, "H's_rate_over_D's": 2.4}, "400 °C": {"prefactor_THz": 75.0, "log10_of_the_rate_per_second": {"r²SCAN": 3.5, "HSE06": 3.6, "DD-PBE0": 3.5, "HISS": 3.0, "HSE06, relaxed": 3.5}, "range_in_decades": 0.6, "H's_rate_over_D's": 1.9}}}, {"hop": "from two H on metals to H₂", "saddles_on_the_way": 1, "H_moves_Å": [2.08, 2.78], "film's_change": {"furthest_move": "O by 0.55 Å", "move_over_0.5_Å": "1 O", "bonds_broken": "1 In–O"}, "saddle": {"its_unstable_mode_moves_most": "H", "hydrogen": [{"nearest_O_Å": 2.511, "its_metals": "In at 1.94 Å (5 O)", "other_H_Å": 0.879, "Bader_charge_e": -0.24}, {"nearest_O_Å": 2.679, "its_metals": "Ga at 2.03 Å (3 O), Ga at 2.11 Å (4 O)", "other_H_Å": 0.879, "Bader_charge_e": -0.09}], "atoms_within_3.5_Å_of_the_moving_H_xyz": "H 0.00 0.00 0.00; H 0.43 0.40 0.66; Ga -0.72 -1.85 -0.40; Ga 0.06 0.44 -2.06; In -1.78 1.68 0.34; O 1.09 -2.42 -0.38; O 1.77 -0.51 -2.11; In 1.57 1.23 1.99; O -1.56 1.48 -1.94; O -1.49 -2.15 1.26; Ga 2.59 -1.35 -0.49; O 0.96 2.25 -1.81; O -1.96 0.45 2.35; O 2.83 -0.37 1.23; O -0.22 2.48 1.90", "imaginary_wavenumber_cm⁻¹": 124}, "end": {"hydrogen_is": "H₂", "hydrogen": [{"nearest_O_Å": 2.204, "its_metals": "In at 2.41 Å (5 O)", "other_H_Å": 0.747, "Bader_charge_e": 0.06}, {"nearest_O_Å": 2.354, "its_metals": "In at 2.36 Å (5 O)", "other_H_Å": 0.747, "Bader_charge_e": -0.08}], "trapped_electrons": {"of_the_highest_filled_level": "Ga with 4 O has 18% (and gains 0.61 e), Ga with 3 O has 16% (and gains 0.56 e)", "closest_of_those_metals": "Ga–Ga at 2.89 Å, against 3.31 in the perfect film"}}, "end_over_the_start_eV": {"r²SCAN": 1.17, "HSE06": 1.11, "DD-PBE0": 1.13, "HISS": 1.2}, "barrier_eV": {"r²SCAN": 1.59, "HSE06": 1.71, "DD-PBE0": 1.78, "HISS": 1.98, "HSE06, relaxed": 1.74}, "barrier's_range_across_methods": {"eV": 0.38, "percent_of_their_mean": 22}, "zero-point_change_eV": -0.04, "rates": {"100 °C": {"prefactor_THz": 22.0, "log10_of_the_rate_per_second": {"r²SCAN": -8.2, "HSE06": -9.8, "DD-PBE0": -10.6, "HISS": -13.3, "HSE06, relaxed": -10.2}, "range_in_decades": 5.2, "H's_rate_over_D's": 0.9}, "250 °C": {"prefactor_THz": 21.0, "log10_of_the_rate_per_second": {"r²SCAN": -2.0, "HSE06": -3.2, "DD-PBE0": -3.8, "HISS": -5.7, "HSE06, relaxed": -3.4}, "range_in_decades": 3.7, "H's_rate_over_D's": 0.9}, "400 °C": {"prefactor_THz": 22.0, "log10_of_the_rate_per_second": {"r²SCAN": 1.4, "HSE06": 0.5, "DD-PBE0": 0.0, "HISS": -1.5, "HSE06, relaxed": 0.3}, "range_in_decades": 2.9, "H's_rate_over_D's": 1.0}}, "notes": ["At the end, relaxing in HSE06 led to another structure, with a move of 0.6 Å, so that has no value."]}]}], "note_on_the_runs": "A run of rough relaxations has up to four, with the time of all and the steps of the longest.", "run_times": ["rough r²SCAN relaxations of a search, in our DFT code, 16 runs (181 atoms): 368 to 836 s each on 8 vCPUs (AMD EPYC, Intel Xeon).", "rough r²SCAN bands, with their saddles and descents, in our DFT code, 22 runs (181 atoms): 424 to 2,734 s each on 8 vCPUs (AMD EPYC, Intel Xeon).", "r²SCAN saddle search and single point, in our DFT code, 4 runs (181 atoms): 282 to 478 s each on 8 vCPUs (AMD EPYC).", "single points in HSE06, DD-PBE0, HISS, with the search for lower states, in our DFT code, 6 runs (181 atoms): 38 to 50 s each on one H200.", "HSE06 saddle search and single point, in our DFT code, 3 runs (181 atoms): 31 to 39 s each on one H200.", "r²SCAN relaxation and single point, in our DFT code, 3 runs (181 atoms): 261 to 423 s each on 8 vCPUs (AMD EPYC, Intel Xeon).", "HSE06 relaxation and single point, in our DFT code, 3 runs (181 atoms): 21 to 25 s each on one H200.", "the whole cell's rough r²SCAN force constants, by finite differences, in our DFT code, 4 runs (181 atoms): 188 to 223 s each on one H200."]}